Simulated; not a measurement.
{"property": "cleavage with guests", "host": "GaN", "host_structure": "wurtzite", "plane": "(1 0 -1 0)", "guest": "S on N sites", "coverage": "1.51 per nm², which is 1 in 4 of the plane's own cells", "series": ["The cleavage of wurtzite GaN on (1 0 -1 0), with guests on N sites, 1 in 4 cells", "The cleavage of wurtzite GaN on (1 0 -1 0), with S on N sites"], "definition": "The guests lie in an ordered sheet at the cut. The work of separation is the energy to part the crystal at a cut, per unit area, and so is the sum of the two new faces' energies. The rigid one moves the two sides apart with no atom relaxed, and the traction is its slope with the opening. The relaxed work's change for each guest is the guest's energy on the new face less that in the crystal, which is the segregation energy in Rice and Wang's theory of embrittlement. A negative one weakens the crystal. The number of guests is fixed, as in a fast fracture, and every cell is neutral. The relaxed work takes them from their lowest form in the crystal to their lowest on a face, and the rigid one parts the crystal as it has relaxed around them. The rigid values are those of one cut. The cut one layer further along, or one that leaves the guests on the other half, can be weaker. Other defects of the same atoms in the crystal, such as an interstitial guest beside a vacancy, weren't searched, and may be lower. The z axis is the plane's normal, so a slab's upper face is (1 0 -1 0).", "method": "r²SCAN in VASP 6.6.1 (a patched build), on 64 sites that are 11.0 Å thick, in a cell of 8.22 × 8.22 Å at 78°, with about 12.5 Å of vacuum once they're apart. The learned potential PET-MAD ranked the plane's cuts, of which r²SCAN's lowest was taken, and searched the clean faces for a reconstruction in this cell. It then relaxed the guest from the faces' outermost N sites, and from each sort of N site in the crystal, in 54 relaxations. r²SCAN relaxed the lowest forms, and every value and structure here is DFT's. In the crystal the plane's lattice and the cell's lean were held, and its height relaxed on the coarser mesh, so the traction at no opening isn't quite zero. Moments were tried with the guest in the crystal and on a face. Proposed forms in which a layer peels off were left out, since in a metastable crystal they begin another phase. So were clean faces on which the search's heat or hard shakes had put an atom on another element's site, or sunk one metal below another, which takes diffusion. The slab's middle, with 16 of its atoms, was held as in the crystal. The rest was relaxed on 8 k-points, and the energy is on 15 k-points, with Gaussian smearing of 0.1 eV and, where its faces differ, a dipole correction. A relaxation had that only if the slab has a gap and its two vacuum levels differ by over 1 eV. The closed cell has the same points in the plane, and its cut was opened by lengthening its third vector, with fewer points along that as it opens. All values are from plane waves to 600 eV and the PAW datasets Ga_h, N_GW_new and S_h. Stresses were corrected for the basis's Pulay stress. Moments, parallel on each face, were tried on the atoms that lose bonds, in the rigid cut and in any low slab with a gap under 0.6 eV. A magnetic state is given if it's over 4 meV lower, so where moments are just setting in, a traction can be too high by a few per cent of the peak. PBEsol and r²SCAN+rVV10 repeated the key energies, and the traction at r²SCAN's peak, as single points on its structures, strained to their own lattices, but for r²SCAN+rVV10, which is on r²SCAN's. HSE06 repeated the relaxed work on the unstrained structures and 4 k-points, with r²SCAN's change to the finer mesh added. The other functionals had the starting moments of r²SCAN's magnetic states, and tried no others. Bader's charges are from critic2. Neighbours are listed out to 2.38 Å, or to 1.22 times the nearest one's distance if that is more, and gaps are those on the k-mesh. There is no spin–orbit coupling, zero-point motion or temperature.", "known_errors": "Values of this sort haven't been checked against measurements. In a few tests, a finer k-mesh, a thicker slab or single points in a second code, our DFT code, moved a guest's change in the relaxed work by about 0.01 eV, or under 1% of its cell's work. A harder search of 9 random cases moved none by over 0.01 eV. Those forms are included, but a face, or a guest on a site, may have a lower one too. The changes in the rigid work and the traction depend far more on the guest's form, and on how it lies to the cut: with N in AlN, two equally low forms give the first as 0.0 and −1.0 eV. ", "doubts": ["Some of these results are doubtful; see the notes after them."], "change_in_the_relaxed_work_eV_per_guest": {"r2SCAN": -3.16, "PBEsol": -2.65, "r2SCAN+rVV10": -3.15, "HSE06": -3.31}, "agreement_on_that_change": "The methods agree on the sign. They span 0.66 eV, or 22% of their mean size.", "change_in_the_relaxed_work_percent": {"r2SCAN": -20.6, "PBEsol": -18.1, "r2SCAN+rVV10": -18.5, "HSE06": -22.4}, "change_in_the_rigid_work_eV_per_guest": {"r2SCAN": -3.03, "PBEsol": -2.71, "r2SCAN+rVV10": -3.03}, "change_in_the_peak_traction_percent": {"r2SCAN": -12.3, "PBEsol": -11.3, "r2SCAN+rVV10": -11.8}, "agreement_on_the_traction's_change": "The methods agree on the sign. They span 1 percentage points, or 8% of their mean size.", "relaxed_work_of_separation_J_per_m2": {"with_guests": {"r2SCAN": 2.95, "PBEsol": 2.91, "r2SCAN+rVV10": 3.36, "HSE06": 2.78}, "clean": {"r2SCAN": 3.71, "PBEsol": 3.55, "r2SCAN+rVV10": 4.13, "HSE06": 3.58}}, "peak_traction_GPa": {"with_guests": {"r2SCAN": 32.8, "PBEsol": 32.0, "r2SCAN+rVV10": 34.0}, "clean": {"r2SCAN": 37.4, "PBEsol": 36.0, "r2SCAN+rVV10": 38.6}}, "cut": {"bonds_broken_in_the_cell": "8 Ga–N of 1.95 Å", "outermost_atoms": "4 Ga + 4 N on both faces", "gap_between_its_atomic_planes_ang": 1.84}, "perfect_crystal_r2SCAN": {"space_group": "P6_3mc (186)", "conventional_cell_to_which_the_indices_refer": {"a_ang": 3.187, "c_ang": 5.192, "gamma": 120.0}, "gap_eV": 2.31, "atoms": [{"element": "Ga", "neighbours_ang": "4 N at 1.950", "bader_charge_e": 1.63}, {"element": "N", "neighbours_ang": "4 Ga at 1.950", "bader_charge_e": -1.63}]}, "guest_in_the_crystal_r2SCAN": {"distance_from_the_cut's_middle_ang": 0.93, "neighbours_ang": "3 Ga at 2.264, 1 Ga at 2.271", "bader_charge_e": -1.04, "expansion_along_the_normal_ang": 0.15, "gap_eV": 0.0, "starts_on_the_coarser_mesh": [{"start": "one of the search's", "ended": "as the one given"}, {"start": "a shake of the best", "energy_eV": 0.0}], "structure": {"cell_ang": [[6.375, -5.192, 0.0], [6.375, 5.192, 0.0], [0.0, 0.0, 11.19]], "atoms_ang": ["Ga 0.000 -0.108 1.222", "N 0.000 -2.012 0.965", "Ga 1.619 -2.619 1.893", "N 1.607 -4.561 1.882", "Ga 1.611 -0.004 3.769", "N 1.597 -1.960 3.731", "Ga 3.190 -2.597 4.661", "N 3.170 -4.551 4.662", "Ga 3.212 -0.004 6.485", "N 3.189 -1.958 6.513", "Ga 4.778 -2.587 7.449", "N 4.754 -4.552 7.418", "Ga 4.798 0.056 9.296", "N 4.756 -1.906 9.298", "Ga 6.375 -2.274 10.261", "Ga 3.189 -0.014 0.941", "N 3.192 -1.970 0.930", "Ga 4.786 -2.590 1.884", "N 4.755 -4.556 1.919", "Ga 4.787 -0.008 3.731", "N 4.783 -1.963 3.731", "Ga 6.375 -2.600 4.667", "N 6.375 -4.558 4.673", "Ga 6.375 -0.005 6.505", "N 6.375 -1.965 6.521", "Ga 7.971 -2.587 7.449", "N 7.995 -4.552 7.418", "Ga 7.951 0.056 9.296", "N 7.994 -1.906 9.298", "Ga 9.542 -2.604 10.273", "N 9.594 -4.555 10.270", "Ga 6.375 0.053 0.963", "N 6.375 -1.908 0.960", "Ga 7.964 -2.590 1.884", "N 7.994 -4.556 1.919", "Ga 7.962 -0.008 3.731", "N 7.966 -1.963 3.731", "Ga 9.560 -2.597 4.661", "N 9.580 -4.551 4.662", "Ga 9.537 -0.004 6.485", "N 9.560 -1.958 6.513", "Ga 11.155 -2.607 7.429", "N 11.162 -4.553 7.442", "Ga 10.922 -0.103 9.173", "N 11.133 -2.007 9.301", "Ga 12.750 -2.576 10.264", "N 12.750 -4.543 10.272", "Ga 9.560 -0.014 0.941", "N 9.557 -1.970 0.930", "Ga 11.131 -2.619 1.893", "N 11.142 -4.561 1.882", "Ga 11.138 -0.004 3.769", "N 11.153 -1.960 3.731", "Ga 12.750 -2.598 4.659", "N 12.750 -4.555 4.661", "Ga 12.750 -0.004 6.518", "N 12.750 -1.957 6.517", "Ga 14.344 -2.607 7.429", "N 14.337 -4.553 7.442", "Ga 14.577 -0.103 9.173", "N 14.367 -2.007 9.301", "Ga 15.957 -2.604 10.273", "N 15.905 -4.555 10.270", "S 6.375 -4.545 10.271"]}}, "guest_on_a_face_r2SCAN": {"face": "upper", "height_over_the_host's_outermost_atom_ang": 0.32, "neighbours_ang": "2 Ga at 2.276, 1 Ga at 2.379", "bader_charge_e": -0.95, "moment_muB": 0.04, "slab_gap_eV": 0.52, "ionisation_energy_of_the_highest_filled_level_which_may_be_a_surface_state_eV": {"upper_face": 4.76, "lower_face": 4.46}, "moment_muB_per_cell": 1.0, "starts_on_the_coarser_mesh": [{"start": "one of the search's", "energy_eV": 0.3, "face": "upper", "height_over_the_host's_outermost_atom_ang": 0.36, "neighbours_ang": "2 Ga at 2.286, 1 Ga at 2.369"}, {"start": "a trial of moments", "ended": "as the one given"}, {"start": "a shake of the best", "energy_eV": 0.0}], "structure": {"cell_ang": [[6.375, -5.192, 0.0], [6.375, 5.192, 0.0], [0.0, 0.0, 21.7]], "atoms_ang": ["Ga 0.000 -0.169 6.521", "N 0.000 -1.965 6.283", "Ga 1.594 -2.586 7.079", "N 1.594 -4.537 7.155", "Ga 1.595 -0.027 9.053", "N 1.594 -1.971 9.022", "Ga 3.187 -2.597 9.930", "N 3.187 -4.552 9.930", "Ga 3.187 -0.001 11.771", "N 3.187 -1.956 11.771", "Ga 4.802 -2.600 12.688", "N 4.795 -4.558 12.703", "Ga 4.787 0.020 14.591", "N 4.797 -1.933 14.550", "Ga 6.375 -2.321 15.690", "Ga 3.188 -0.168 6.522", "N 3.187 -1.964 6.283", "Ga 4.781 -2.586 7.078", "N 4.782 -4.537 7.153", "Ga 4.783 -0.029 9.057", "N 4.781 -1.972 9.021", "Ga 6.375 -2.597 9.930", "N 6.375 -4.552 9.930", "Ga 6.375 -0.001 11.771", "N 6.375 -1.956 11.771", "Ga 7.948 -2.600 12.688", "N 7.954 -4.558 12.703", "Ga 7.963 0.020 14.591", "N 7.953 -1.933 14.550", "Ga 9.542 -2.740 15.178", "N 9.597 -4.537 15.416", "Ga 6.375 -0.167 6.524", "N 6.375 -1.963 6.282", "Ga 7.968 -2.586 7.078", "N 7.968 -4.537 7.153", "Ga 7.967 -0.029 9.057", "N 7.968 -1.972 9.021", "Ga 9.562 -2.597 9.930", "N 9.562 -4.552 9.930", "Ga 9.562 -0.001 11.771", "N 9.562 -1.956 11.771", "Ga 11.151 -2.623 12.635", "N 11.154 -4.563 12.663", "Ga 11.061 -0.002 14.575", "N 11.145 -1.939 14.525", "Ga 12.750 -2.734 15.175", "N 12.750 -4.535 15.380", "Ga 9.562 -0.168 6.522", "N 9.562 -1.964 6.283", "Ga 11.156 -2.586 7.079", "N 11.155 -4.537 7.155", "Ga 11.155 -0.027 9.053", "N 11.156 -1.971 9.022", "Ga 12.750 -2.597 9.930", "N 12.750 -4.552 9.930", "Ga 12.750 -0.001 11.771", "N 12.750 -1.956 11.771", "Ga 14.348 -2.623 12.635", "N 14.345 -4.563 12.663", "Ga 14.438 -0.002 14.575", "N 14.355 -1.939 14.525", "Ga 15.957 -2.740 15.178", "N 15.902 -4.537 15.416", "S 6.375 -4.679 16.011"]}}, "clean_slab_r2SCAN": {"slab_gap_eV": 1.92, "ionisation_energy_of_the_highest_filled_level_which_may_be_a_surface_state_eV": 5.81, "largest_move_from_the_crystal's_sites_ang": 0.32}, "rigid_opening_with_guests_r2SCAN": {"columns": ["opening_ang", "energy_J_per_m2", "traction_GPa", "gap_eV", "largest_moment_muB"], "rows": ["0 | 0.0 | 0.24 | 0.0 | –", "0.25 | 0.45 | 29.2 | 0.0 | –", "0.45 | 1.081 | 32.8 | 0.0 | –", "0.65 | 1.717 | 30.1 | 0.0 | –", "0.9 | 2.399 | 23.8 | 0.0 | –", "1.4 | 3.269 | 12.1 | 0.0 | –", "2.2 | 3.809 | 3.52 | 0.0 | 0.13", "apart | 4.045 | – | 0.0 | 0.14"]}, "rigid_opening_clean_r2SCAN": {"columns": ["opening_ang", "energy_J_per_m2", "traction_GPa", "gap_eV"], "rows": ["0 | 0.0 | 0.19 | 2.31", "0.25 | 0.491 | 32.5 | 2.12", "0.45 | 1.204 | 37.4 | 1.92", "0.65 | 1.931 | 35.0 | 1.71", "0.9 | 2.73 | 28.5 | 1.45", "1.4 | 3.792 | 15.0 | 1.02", "2.2 | 4.479 | 4.8 | 0.72", "apart | 4.778 | – | 0.74"]}, "notes_on_the_results": {"doubts": ["From either of two starts, a single point for PBEsol's value kept under half the moments of the state that it repeats, so it may be another magnetic state's."]}, "run_times": ["r²SCAN relaxation of the crystal, in VASP (4 atoms): 266 s on 16 vCPUs (AMD EPYC).", "a search of cuts and their faces on the learned potential PET-MAD (16 atoms): 116 s on 16 vCPUs (AMD EPYC).", "r²SCAN relaxation of a slab, in VASP (16 atoms): 957 s on 16 vCPUs (AMD EPYC).", "r²SCAN relaxation of a slab, from a shake, in VASP (16 atoms): 682 s on 16 vCPUs (AMD EPYC).", "a search of faces in a wider cell on the learned potential PET-MAD (64 atoms): 796 s on 16 vCPUs (AMD EPYC).", "r²SCAN relaxation of a slab, in VASP, 4 runs (64 atoms): 1,325 to 5,273 s each on 32 vCPUs (AMD EPYC, Intel Xeon).", "r²SCAN relaxation of a slab, from a shake, in VASP, 2 runs (64 atoms): 5,684 to 7,000 s each on 32 vCPUs (AMD EPYC).", "a search of a guest's sites on the learned potential PET-MAD (64 atoms): 441 s on 16 vCPUs (AMD EPYC).", "r²SCAN single point of the closed cell, in VASP, 5 runs (64 atoms): 344 to 2,053 s each on 32 vCPUs (AMD EPYC, Intel Xeon).", "r²SCAN single point of a slab, in VASP, 6 runs (64 atoms): 1,349 to 4,185 s each on 32 vCPUs (AMD EPYC, Intel Xeon).", "r²SCAN single point of a partly opened cut, in VASP, 12 runs (64 atoms): 931 to 10,577 s each on 32 vCPUs (AMD EPYC, Intel Xeon).", "PBEsol relaxation of the crystal, in VASP (4 atoms): 34 s on 16 vCPUs (AMD EPYC).", "PBEsol single point of the closed cell, in VASP, 2 runs (64 atoms): 658 to 712 s each on 32 vCPUs (AMD EPYC).", "PBEsol single point of a slab, in VASP, 6 runs (64 atoms): 1,044 to 4,156 s each on 32 vCPUs (AMD EPYC, Intel Xeon).", "PBEsol single point of a partly opened cut, in VASP, 2 runs (64 atoms): 614 to 863 s each on 32 vCPUs (AMD EPYC).", "r²SCAN+rVV10 single point of the closed cell, in VASP, 2 runs (64 atoms): 1,183 to 1,523 s each on 32 vCPUs (AMD EPYC, Intel Xeon).", "r²SCAN+rVV10 single point of a slab, in VASP, 4 runs (64 atoms): 1,398 to 6,305 s each on 32 vCPUs (AMD EPYC).", "r²SCAN+rVV10 single point of a partly opened cut, in VASP, 2 runs (64 atoms): 1,674 to 2,925 s each on 32 vCPUs (AMD EPYC, Intel Xeon).", "HSE06 single point of the closed cell, in VASP, 2 runs (64 atoms): 3,064 to 3,722 s each on 32 vCPUs (AMD EPYC, Intel Xeon).", "HSE06 single point of a slab, in VASP, 2 runs (64 atoms): 10,898 to 16,736 s each on 32 vCPUs (AMD EPYC).", "r²SCAN relaxation of the crystal with its guest, in VASP (64 atoms): 4,083 s on 32 vCPUs (AMD EPYC).", "r²SCAN trial of moments, in VASP (64 atoms): 2,181 s on 32 vCPUs (AMD EPYC).", "r²SCAN relaxation of the crystal with its guest, from a shake, in VASP (64 atoms): 4,732 s on 32 vCPUs (Intel Xeon)."]}